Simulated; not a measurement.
{"material": "P2₁/c La₂Si₂O₇(011) on Pm-3m KMgH₃(110)", "family": "junctions of semiconductors and insulators", "design": {"substrate": "KMgH3", "film": "La2Si2O7", "fit": 1}, "method": "Our DFT code. r²SCAN+rVV10 with PAW at 480 eV and a dipole correction, on two stoichiometric slabs that meet at one interface, in vacuum. A metal's slab is about 12 Å thick, and another's about 18 to 22 Å, or less in the densest crystals. The learned potential PET-MAD, with D3, thins the strained film, relaxes each slab's far face, and searches the placings of a few stored endings. It moves a magnetic metal, and some other magnets, only as a whole, and those thin as a usual metal does. For up to three pairs of endings, DFT then relaxes up to 6 Å on each side of the interface, with the rest of the film rigid, and the same atoms of each slab alone. The values are those of the pair with the highest work of separation less the cost of its two cuts, which is the potential's less what the bare slabs gain in DFT. Band edges are the unstrained bulk crystals' in HSE06, plus spin–orbit shifts from r²SCAN in VASP where an element is as heavy as Cu (in a magnet, only with Se, Br, Te or I). They are lined up by the atoms' potentials in each slab's middle, and followed to the interface along any field there. Where a metal's carriers enter r²SCAN's own bands, they are read just behind the relaxed atoms. The crystals were relaxed once beforehand in VASP's r²SCAN+rVV10, and PET-MAD ranked their faces.", "check_against_measurements": {"summary": "The valence offsets were compared with published measurements on 103 pairs, whatever face was measured, and the conduction offsets on 40, many of them derived from measured gaps. They were 0.91 and 0.93 eV off (root mean square). Half of the valence offsets were within 0.38 eV, but 19 missed by over 1 eV, and the worst by 3.9 eV. Sorted afterwards, those with a face that is said to be made neutral by a partly filled plane, or with a warning of a field, did no better than predicting no change, and those with a gap of over 6 eV were about 1.2 eV off. The work and the dipole are unchecked. About a fifth of the library was added after this comparison: most of its magnets, ordered alloys and semimetals, every crystal of over 24 atoms, and those with Pr, Nd or a noble gas.", "properties": {"valence offset": {"bar": "missed, with a mean error in a change of 0.92 eV, against a bar of 0.35 and 1.76 for predicting no change", "least_change_taken_as_resolved": "0.95 eV"}, "conduction offset": {"bar": "missed, with a mean error in a change of 0.70 eV, against a bar of 0.35 and 1.42 for predicting no change", "least_change_taken_as_resolved": "0.95 eV"}}}, "no_result": "In the learned potential PET-MAD the two crystals' atoms mix at once, so the search found no abrupt interface.", "run_times": ["HSE06 band edges of a bulk crystal in our DFT code (5 atoms): 4 s on 16 vCPUs (Intel Xeon).", "r²SCAN+rVV10 potentials and edges of a bulk crystal in our DFT code, 2 runs (5 to 44 atoms): 7 to 11 s each on 16 vCPUs (AMD EPYC).", "HSE06 band edges of a bulk crystal in our DFT code (44 atoms): 19 s on 60 vCPUs (AMD EPYC)."]}